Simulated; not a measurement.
{"property": "binding of a point defect to a dislocation", "host": "Ir", "host_structure": "fcc", "dislocation": "1/2⟨110⟩ edge dislocation", "burgers_vector": "1/2⟨110⟩, 2.71 Å long", "line": "⟨112⟩", "glide_plane": "{111}", "defect": "Re in place of Ir", "series": ["Substitutes for Ir, and its vacancy, at the 1/2⟨110⟩ edge dislocation in Ir, by defect", "Re in place of Ir at the dislocations of Ir, by dislocation", "Substitutional Re at the 1/2⟨110⟩ edge dislocation in fcc elements, by host"], "definition": "The defect's energy in the perfect crystal less that at its best place found at the core, each over the same cell without it, so that a positive value means attraction. The defect is defined by the atoms added and removed, and may take any shape.", "cell": "A periodic cell of 744 atoms, 9.4 Å long along the line, has two straight dislocations of opposite sign. Each lies 24 Å from the nearest other, and the cell was strained to cancel its mean normal stresses across the line, which leaves shear stresses of up to 1.7 GPa. Like dislocations repeat every 42 Å on a glide plane, which makes a split or spread core narrower than a lone one. One dislocation takes the defect.", "method": "Plane-wave PAW DFT in our DFT code, at 0 K, with no vibrations or spin–orbit coupling. Every run has a cutoff of 330 eV (the middle of its fade, and below the program's default for many elements), with our DFT code's larger frozen core for Ir, and Gaussian smearing of 0.25 eV. PBEsol relaxed the structures, at its own lattice. The values in r²SCAN and RPBE are single points on those, scaled to each one's own volume. Each supercell's energy follows our DFT code's search for lower electronic states, magnetic ones included. The reference is a perfect supercell of 288 atoms with the same length along the line. Forces are under 0.02 eV/Å, with the atoms over 11 Å across the line from the defect held, on a 1×1×2 k-mesh that is shifted by a quarter step. Half-shifted meshes of 2×2×7 and 3×3×7 in the two cells, run from the same moments with no new search, change PBEsol's binding by -0.02 eV, which is added to each method's value. They also decide between places within 0.08 eV.", "search": "At the core the learned potential PET-MAD made 47 relaxations, from unlike sites and from random leaps. DFT relaxed 6 structures: the lowest of those and some sites picked for their strain or bonding. The perfect crystal was searched likewise, with 1 in DFT.", "known_errors": "This kind of calculation narrowly missed its check against measurements. r²SCAN gave 9 of 13 bindings within a factor of 1.5 (median error 18%), while H in Al, N in Fe, O in Ta and Ag in Al were 36 to 70% too weak. Differences between like cases had 13 of 16 signs right, but a median error of 53%, where 50% was allowed. That covers only the hosts Al, Fe, Ni, Cu, Ag, Ta and W. In a test with embedded-atom potentials, this cell bound a vacancy 16% more strongly in Al and 26% more strongly in Cu than a cell over twice as wide. In 5 DFT repeats, a line at least half as long again changed the binding by 0.015 eV (3%) on average. In 11 random cases, a search twice as wide and from another seed changed none by over 0.03 eV (3%). On nine bindings in Al, Cu, Mo and W, eight of them in smaller cells, r²SCAN in VASP differed by 0.012 eV (2%) on average, and by at most 0.035 eV (9%). On 27 in Al, Nb and Ta it differed by 0.029 eV (4%) on average, and most for Fe, whose moments differed too: by 0.12 eV (14%) in Ta, and by 0.23 eV in Nb, where our DFT code found no binding. In 58 tests of r²SCAN, PBEsol and RPBE on small cells, these settings gave forces within 0.5% of those at 600 eV with the default cores.", "binding_energy_eV": {"PBEsol": 0.21, "r²SCAN": 0.24, "RPBE": 0.19}, "agreement": "All find attraction. They span 0.05 eV, or 23% of their mean size.", "by_place": {"about": "PBEsol's binding at each unlike place that it relaxed, on the relaxations' mesh, plus the finer meshes' change of the best place's binding. So the other rows can be 0.1 eV off.", "columns": ["x from the core's middle (Å)", "y", "the clean site's volume (% over the crystal's)", "nearest atoms", "binding (eV)"], "rows": [[-0.2, 1.3, 5.8, "12 Ir at 2.58–2.85 Å", 0.21], [1.2, 1.3, 6.6, "12 Ir at 2.58–2.91 Å", 0.17], [-3.1, 1.3, 8.3, "12 Ir at 2.60–3.01 Å", 0.05], [3.7, -3.2, -3.4, "12 Ir at 2.59–2.71 Å", 0.02], [18.2, -0.3, 0.0, "12 Ir at 2.68–2.70 Å", 0.0, "between the dislocations"], [-4.1, -1.0, -2.1, "11 Ir at 2.56–2.71 Å", -0.2]]}, "structures_in_PBEsol": {"about": "Of the main states. Atoms are given in Å from the guest, with z along the line, and at the core y normal to {111}. The crystal's nearest neighbours are 2.71 Å apart. A Löwdin charge depends on its basis, and suits only a comparison of the two places.", "clean_core": {"atoms_unlike_the_crystal's_by_common_neighbour_analysis_in_4.69_ang_of_line": {"hcp": 8, "other": 9}}, "at_the_core": {"ang_from_the_core's_middle": 1.3, "side": "away from the extra half-plane (stretched)", "clean_site's_Voronoi_volume_percent_over_the_crystal's": 5.8, "nearest_atoms": "12 Ir at 2.58–2.85 Å", "ang_off_its_site": 0.01, "host_atoms_that_moved_over_0.3_bonds": 0, "Lowdin_charge_e": 0.22, "moment_added_to_the_cell_muB": 0.0, "atoms": ["Re 0.00 0.00 0.00", "Ir 0.01 -2.19 -1.36", "Ir 1.40 2.14 0.61", "Ir -1.39 2.15 0.61", "Ir -1.40 0.03 2.34", "Ir 1.40 0.03 2.34", "Ir -1.28 -2.20 1.01", "Ir 1.30 -2.20 1.01", "Ir 0.00 2.14 -1.73", "Ir 1.43 0.00 -2.35", "Ir -1.43 0.01 -2.35", "Ir 2.85 0.01 -0.02", "Ir -2.85 0.02 -0.03", "Ir -2.57 -2.27 -1.29", "Ir 2.58 -2.28 -1.30", "Ir 0.01 2.18 2.98", "Ir 2.93 2.15 -1.76", "Ir -2.93 2.16 -1.77", "Ir 0.01 -2.25 3.36"]}, "in_the_perfect_crystal": {"nearest_atoms": "12 Ir at 2.69 Å", "ang_off_its_site": 0.0, "host_atoms_that_moved_over_0.3_bonds": 0, "Lowdin_charge_e": 0.18, "moment_added_to_the_cell_muB": 0.0, "atoms": ["Re 0.00 0.00 0.00", "Ir 1.34 0.00 2.33", "Ir -1.34 0.00 -2.33", "Ir 2.69 0.00 0.00", "Ir -1.35 0.00 2.33", "Ir -2.69 0.00 0.00", "Ir 1.35 0.00 -2.33", "Ir 0.00 2.20 -1.55", "Ir 0.00 -2.20 1.55", "Ir 1.35 -2.20 -0.78", "Ir -1.34 -2.20 -0.78", "Ir 1.34 2.20 0.78", "Ir -1.35 2.20 0.78", "Ir -2.71 2.21 -1.57", "Ir 2.71 -2.21 1.57", "Ir 2.71 2.21 -1.57", "Ir -2.71 -2.21 1.57", "Ir 0.00 2.21 3.13", "Ir 0.00 -2.21 -3.13"]}}, "run_times": ["PBEsol relaxation of the host alone in the dipole's cell, with a search for lower electronic states, in our DFT code (744 atoms): 332 s on one H200.", "a search of a defect's sites and shapes, with the learned potential PET-MAD, 2 runs (288 to 744 atoms): 141 to 235 s each on 16 vCPUs (AMD EPYC).", "PBEsol relaxation of the defect in the dipole's cell, with a search for lower electronic states, in our DFT code, 6 runs (744 atoms): 310 to 349 s each on one H100.", "PBEsol single point of the host alone in the dipole's cell, on a finer mesh, in our DFT code (744 atoms): 432 s on one H100.", "PBEsol single point of the defect in the dipole's cell, on a finer mesh, in our DFT code, 2 runs (744 atoms): 842 s each on one H100.", "r²SCAN single point of the defect in the dipole's cell, with a search for lower electronic states, in our DFT code (744 atoms): 443 s on one H100.", "r²SCAN single point of the host alone in the dipole's cell, with a search for lower electronic states, in our DFT code (744 atoms): 437 s on one H100.", "RPBE single point of the defect in the dipole's cell, with a search for lower electronic states, in our DFT code (744 atoms): 273 s on one H100.", "RPBE single point of the host alone in the dipole's cell, with a search for lower electronic states, in our DFT code (744 atoms): 259 s on one H100.", "PBEsol relaxation of the host alone in the perfect supercell, with a search for lower electronic states, in our DFT code (288 atoms): 1,248 s on 16 vCPUs (AMD EPYC).", "PBEsol relaxation of the defect in the perfect supercell, with a search for lower electronic states, in our DFT code (288 atoms): 41 s on one H100.", "PBEsol single point of the host alone in the perfect supercell, on a finer mesh, in our DFT code (288 atoms): 49 s on one H200.", "PBEsol single point of the defect in the perfect supercell, on a finer mesh, in our DFT code (288 atoms): 68 s on one H100.", "r²SCAN single point of the defect in the perfect supercell, with a search for lower electronic states, in our DFT code (288 atoms): 57 s on one H100.", "r²SCAN single point of the host alone in the perfect supercell, with a search for lower electronic states, in our DFT code (288 atoms): 2,017 s on 16 vCPUs (AMD EPYC).", "RPBE single point of the defect in the perfect supercell, with a search for lower electronic states, in our DFT code (288 atoms): 35 s on one H100.", "RPBE single point of the host alone in the perfect supercell, with a search for lower electronic states, in our DFT code (288 atoms): 1,355 s on 16 vCPUs (AMD EPYC)."]}